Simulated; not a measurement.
{"material": "Ia-3 In₂O₃(100) on Cmc2₁ Si₂N₂O(110)", "family": "junctions of semiconductors and insulators", "design": {"substrate": "Si2N2O", "film": "In2O3", "fit": 1}, "method": "One abrupt interface between two stoichiometric slabs in vacuum, at 0 K, with the film strained to the substrate. Indices are on the axes of each space group's standard setting. Each crystal was relaxed beforehand in r²SCAN+rVV10 in VASP. The learned potential PET-MAD ranked its faces and endings, and with D3 chose the arrangement, and but for magnetic metals and some other magnets set the film's thinning and inner displacements and each slab's far face, which DFT holds as they are. r²SCAN+rVV10 in our DFT code (PAW, 480 eV, dipole correction) relaxed up to 6 Å on each side of the interface, and the same atoms of each slab alone, for up to three pairs of endings. The values are those of the pair with the highest work of separation less the cost of its two cuts, which is the potential's less what the bare slabs gain in DFT. Band edges are those of the unstrained bulk crystals in HSE06, plus any spin–orbit shift from r²SCAN in VASP, lined up by the atoms' potentials in each slab's middle, and followed to the interface along any field there.", "check_against_measurements": {"summary": "The valence offsets were compared with published measurements on 103 pairs, whatever face was measured, and the conduction offsets on 40, many of them derived from measured gaps. They were 0.91 and 0.93 eV off (root mean square). Half of the valence offsets were within 0.38 eV, but 19 missed by over 1 eV, and the worst by 3.9 eV. Sorted afterwards, those with a face that is said to be made neutral by a partly filled plane, or with a warning of a field, did no better than predicting no change, and those with a gap of over 6 eV were about 1.2 eV off. The work and the dipole are unchecked. About a fifth of the library was added after this comparison: most of its magnets, ordered alloys and semimetals, every crystal of over 24 atoms, and those with Pr, Nd or a noble gas.", "properties": {"valence offset": {"bar": "missed, with a mean error in a change of 0.92 eV, against a bar of 0.35 and 1.76 for predicting no change", "least_change_taken_as_resolved": "0.95 eV"}, "conduction offset": {"bar": "missed, with a mean error in a change of 0.70 eV, against a bar of 0.35 and 1.42 for predicting no change", "least_change_taken_as_resolved": "0.95 eV"}}}, "warnings": ["Only those faces of In₂O₃ that have small cells were tried, so it may have one of lower energy.", "Nothing tests how far the two crystals would react in time, or whether this interface could be grown. Other faces, endings or oxygen contents can give very different values."], "caution": "Some of these results are doubtful; see the notes after them.", "substrate": {"formula": "Si2N2O", "space_group": "Cmc2_1", "lattice_lengths_A": [8.874, 5.489, 4.849], "face": "(110)", "cells_in_the_ending": 1, "outer_planes_before_relaxing": "SiN, O at 0.6 Å, N at 1.2 Å, Si₂ at 1.6 Å", "on_the_relaxed_bare_face": "each element's outermost atom lies at a depth of 0.0 Å for N, 0.4 Å for Si and 0.5 Å for O", "hse06_gap_eV": 6.65, "r2scan_rvv10_gap_without_spin_orbit_coupling_eV": 5.54, "spin_orbit_coupling_included": false, "bare_ionisation_energy_eV": 7.83, "bare_electron_affinity_eV": 1.18}, "film": {"formula": "In2O3", "space_group": "Ia-3", "lattice_lengths_A": [10.15, 10.15, 10.15], "face": "(100)", "cells_in_the_ending": 1, "outer_planes_before_relaxing": "O₂, In₂ at 1.2 Å, In₂ at 1.5 Å, O₆ at 2.3 Å (the cut goes through a plane of O₈, and leaves it partly filled, with O₂)", "on_the_relaxed_bare_face": "each element's outermost atom lies at a depth of 0.0 Å for O and 1.2 Å for In", "note": "The lattice lengths are the unstrained crystal's, and the bare levels the strained film's.", "hse06_gap_eV": 2.6, "r2scan_rvv10_gap_without_spin_orbit_coupling_eV": 1.61, "spin_orbit_coupling_included": true, "bare_ionisation_energy_eV": 8.41, "bare_electron_affinity_eV": 5.81}, "fit": "1 cell of In₂O₃(100) on 4 of Si₂N₂O(110), with [010] along [001], in 101.2 Å² and 320 atoms; the film is strained by +2.8% and −4.5% in the plane and +1.0% along its normal", "values": {"valence_offset_eV": -1.48, "conduction_offset_eV": -5.53, "work_of_separation_J_per_m2": 1.7, "shortest_distance_across_A": 1.59, "interface_dipole_eV": -0.9, "alignment": "staggered (type II), with the lower conduction edge in In₂O₃ and the higher valence edge in Si₂N₂O"}, "standard_errors": {}, "definitions": {"valence_offset_eV": "The film's valence edge less the substrate's.", "conduction_offset_eV": "The film's conduction edge less the substrate's.", "work_of_separation_J_per_m2": "The energy to part the interface into two relaxed slabs, with the film still strained.", "shortest_distance_across_A": "The shortest distance between an atom of the substrate and one of the film.", "interface_dipole_eV": "How far joining raises the film's levels against the substrate's, from where a common vacuum level puts them."}, "search": ["the learned potential PET-MAD, with D3's dispersion, relaxed 48 placings of 2 pairs of endings, and has a work of separation of 1.82 J/m² for this one", "Si₂N₂O ends, before relaxing and in one cell of its face, in SiN, O at 0.6 Å, N at 1.2 Å, Si₂ at 1.6 Å", "In₂O₃ ends, before relaxing and in one cell of its face, in O₂, In₂ at 1.2 Å, In₂ at 1.5 Å, O₆ at 2.3 Å (the cut goes through a plane of O₈, and leaves it partly filled, with O₂)"], "other_endings": ["in the same DFT with In₂O₃ ending in O, In₂ at 1.2 Å, In₂ at 1.5 Å, O₇ at 2.4 Å (the cut goes through a plane of O₈, and leaves it partly filled, with O), which ranks 0.34 J/m² behind: valence offset −0.17 eV, conduction offset −4.21 eV, dipole −0.67 eV and work of separation 1.51 J/m², with a bare ionisation energy of 7.33 eV for In₂O₃ and O–Si nearest across (its joined cell's furthest atom, of O, moved 1.58 Å; less sure, for states deep in a bare slab's gap and a rearranged joined cell)"], "bonding": "shortest distance across 1.59 Å (O–Si, the film's atom first); contacts within 1.17 times their covalent radii and 0.7 Å of both atoms' shortest: O–Si 3.0 per nm² at 1.59–1.70 Å, In–N 2.0 per nm² at 2.05–2.13 Å, In–O 2.0 per nm² at 2.32–2.43 Å", "structure": {"cell_A": [[9.698, 0.0, 0.0], [0.0, 10.435, 0.0], [0.0, 0.0, 53.76]], "symbols": "N Si O N Si Si N O Si N N Si O N Si Si N O Si N N Si O N Si Si N O Si N N Si O N Si Si N O Si N N Si O N Si Si N O Si N N Si O N Si Si N O Si N N Si O N Si Si N O Si N N Si O N Si Si N O Si N N Si O N Si Si N O Si N N Si O N Si Si N O Si N N Si O N Si Si N O Si N N Si O N Si Si N O Si N N Si O N Si Si N O Si N N Si O N Si Si N O Si N N Si O N Si Si N O Si N N Si O N Si Si N O Si N O O In In In In O O O O O O O O O O In In In In In In In In O O O O O O O O O O O O In In In In In In In In O O O O O O O O O O O O In In In In In In In In O O O O O O O O O O O O In In In In In In In In O O O O O O O O O O O O In In In In In In In In O O O O O O O O O O O O In In In In In In In In O O O O O O O O O O O O In In In In In In In In O O O O O O O O O O In In In In O O", "substrate_atoms": 160, "positions_from_the_learned_potential_A": [[0.73, 2.26, 6.61], [2.23, 2.62, 7.02], [2.81, 4.1, 7.13], [3.18, 1.46, 7.77], [4.88, 1.68, 8.01], [2.43, 5.22, 8.29], [0.75, 0.19, 8.57], [0.22, 2.77, 9.24], [4.85, 4.31, 9.69], [3.17, 4.71, 9.75], [0.75, 4.51, 11.23], [2.42, 4.88, 11.29], [2.68, 1.17, 11.82], [3.17, 3.77, 12.39], [4.85, 4.01, 12.7], [2.42, 2.33, 12.94], [0.75, 2.56, 13.26], [0.25, 5.16, 13.82], [4.85, 1.45, 14.35], [3.17, 1.84, 14.42], [0.75, 1.61, 15.89], [2.42, 1.99, 15.96], [2.68, 3.5, 16.49], [3.17, 0.89, 17.05], [4.85, 1.12, 17.37], [2.42, 4.66, 17.61], [0.75, 4.89, 17.92], [0.25, 2.27, 18.48], [4.84, 3.78, 19.03], [3.17, 4.14, 19.08], [0.75, 3.89, 20.61], [2.42, 4.31, 20.64], [2.61, 0.67, 21.12], [3.16, 3.21, 21.76], [4.83, 3.43, 22.04], [2.41, 1.74, 22.37], [0.73, 1.96, 22.73], [0.38, 4.6, 23.24], [4.65, 0.78, 23.25], [3.17, 1.15, 23.74], [0.73, 7.48, 6.61], [2.23, 7.84, 7.02], [2.81, 9.32, 7.13], [3.18, 6.68, 7.77], [4.88, 6.9, 8.01], [2.43, 0.01, 8.29], [0.75, 5.41, 8.57], [0.22, 7.99, 9.24], [4.85, 9.53, 9.69], [3.17, 9.93, 9.75], [0.75, 9.72, 11.23], [2.42, 10.1, 11.29], [2.68, 6.39, 11.82], [3.17, 8.99, 12.39], [4.85, 9.22, 12.7], [2.42, 7.55, 12.94], [0.75, 7.78, 13.26], [0.25, 10.38, 13.82], [4.85, 6.67, 14.35], [3.17, 7.06, 14.42], [0.75, 6.82, 15.89], [2.42, 7.21, 15.96], [2.68, 8.72, 16.49], [3.17, 6.1, 17.05], [4.85, 6.34, 17.37], [2.42, 9.88, 17.61], [0.75, 10.11, 17.92], [0.25, 7.49, 18.48], [4.84, 9.01, 19.01], [3.17, 9.4, 19.07], [0.74, 9.22, 20.53], [2.42, 9.58, 20.62], [2.75, 5.83, 21.09], [3.18, 8.46, 21.68], [4.87, 8.6, 21.96], [2.44, 6.97, 22.24], [0.75, 7.14, 22.35], [0.28, 9.66, 23.19], [4.84, 6.17, 23.54], [3.2, 6.51, 23.67], [5.58, 2.26, 6.61], [7.08, 2.62, 7.02], [7.66, 4.1, 7.13], [8.03, 1.46, 7.77], [0.03, 1.68, 8.01], [7.28, 5.22, 8.29], [5.59, 0.19, 8.57], [5.07, 2.77, 9.24], [9.69, 4.31, 9.69], [8.02, 4.71, 9.75], [5.6, 4.51, 11.23], [7.27, 4.88, 11.29], [7.53, 1.17, 11.82], [8.02, 3.77, 12.39], [9.7, 4.01, 12.7], [7.27, 2.33, 12.94], [5.6, 2.56, 13.26], [5.1, 5.16, 13.82], [9.7, 1.45, 14.35], [8.02, 1.84, 14.42], [5.6, 1.61, 15.89], [7.27, 1.99, 15.96], [7.53, 3.5, 16.49], [8.02, 0.89, 17.05], [9.7, 1.12, 17.37], [7.27, 4.66, 17.61], [5.6, 4.89, 17.92], [5.1, 2.27, 18.48], [0.0, 3.78, 19.05], [8.02, 4.12, 19.07], [5.6, 3.9, 20.57], [7.28, 4.32, 20.63], [7.53, 0.65, 21.14], [8.03, 3.25, 21.78], [0.02, 3.46, 22.15], [7.32, 1.77, 22.31], [5.62, 1.98, 22.59], [5.15, 4.54, 23.21], [9.66, 0.77, 23.74], [8.03, 1.22, 23.75], [5.58, 7.48, 6.61], [7.08, 7.84, 7.02], [7.66, 9.32, 7.13], [8.03, 6.68, 7.77], [0.03, 6.9, 8.01], [7.28, 0.01, 8.29], [5.59, 5.41, 8.57], [5.07, 7.99, 9.24], [9.69, 9.53, 9.69], [8.02, 9.93, 9.75], [5.6, 9.72, 11.23], [7.27, 10.1, 11.29], [7.53, 6.39, 11.82], [8.02, 8.99, 12.39], [9.7, 9.22, 12.7], [7.27, 7.55, 12.94], [5.6, 7.78, 13.26], [5.1, 10.38, 13.82], [9.7, 6.67, 14.35], [8.02, 7.06, 14.42], [5.6, 6.82, 15.89], [7.27, 7.21, 15.96], [7.53, 8.72, 16.49], [8.02, 6.1, 17.05], [9.7, 6.34, 17.37], [7.27, 9.88, 17.61], [5.6, 10.11, 17.92], [5.1, 7.49, 18.48], [9.69, 9.01, 19.01], [8.03, 9.41, 19.06], [5.59, 9.22, 20.53], [7.28, 9.57, 20.61], [7.5, 5.87, 20.98], [8.02, 8.44, 21.65], [9.69, 8.58, 21.93], [7.32, 6.94, 22.23], [5.61, 7.15, 22.39], [5.24, 9.74, 23.13], [9.66, 6.17, 23.59], [8.04, 6.44, 23.61], [4.09, 0.19, 47.15], [1.79, 2.64, 47.15], [0.52, 3.52, 45.94], [5.37, 9.75, 45.94], [7.79, 6.63, 45.43], [2.94, 1.42, 45.91], [6.08, 7.85, 45.26], [1.49, 0.1, 44.88], [4.4, 2.74, 44.88], [9.49, 5.41, 45.25], [6.84, 0.28, 44.85], [8.74, 2.55, 44.85], [1.7, 2.93, 44.29], [8.92, 8.0, 44.39], [4.18, 10.35, 44.29], [6.65, 5.27, 44.38], [5.44, 1.44, 43.58], [0.45, 1.39, 43.59], [0.41, 6.57, 43.43], [5.47, 6.7, 43.43], [8.04, 3.93, 43.5], [2.57, 9.44, 43.46], [7.55, 9.34, 43.5], [3.31, 3.83, 43.46], [8.98, 10.42, 42.48], [1.81, 5.24, 42.58], [6.6, 2.85, 42.48], [4.07, 8.03, 42.58], [8.76, 5.53, 42.16], [6.82, 7.74, 42.16], [4.01, 2.42, 42.05], [1.87, 0.41, 42.04], [4.47, 5.25, 42.23], [9.3, 2.77, 42.05], [6.28, 0.07, 42.05], [1.41, 8.02, 42.23], [2.94, 6.64, 41.31], [7.79, 1.42, 41.26], [0.52, 9.59, 40.93], [5.37, 8.95, 40.95], [5.36, 3.68, 40.93], [0.51, 4.32, 40.95], [2.94, 1.42, 40.56], [7.79, 6.64, 40.58], [1.4, 2.79, 39.81], [6.25, 5.26, 39.81], [9.33, 8.01, 39.81], [4.48, 0.05, 39.81], [6.77, 2.46, 39.74], [8.81, 0.37, 39.74], [1.92, 5.6, 39.74], [3.96, 7.67, 39.74], [6.64, 8.08, 39.36], [4.09, 2.86, 39.36], [8.94, 5.19, 39.36], [1.79, 10.41, 39.36], [0.51, 6.64, 38.38], [5.36, 6.64, 38.38], [5.36, 1.42, 38.38], [0.52, 1.42, 38.38], [3.28, 9.24, 38.38], [7.45, 4.03, 38.38], [2.6, 4.03, 38.38], [8.12, 9.24, 38.38], [4.09, 5.19, 37.4], [6.64, 10.41, 37.4], [1.79, 8.08, 37.4], [8.94, 2.86, 37.4], [3.96, 0.37, 37.02], [1.92, 2.46, 37.02], [8.81, 7.67, 37.02], [6.77, 5.6, 37.02], [9.33, 0.05, 36.95], [4.48, 8.01, 36.95], [1.4, 5.26, 36.96], [6.25, 2.78, 36.95], [7.79, 1.42, 36.16], [2.94, 6.63, 36.16], [5.37, 4.37, 35.81], [0.51, 3.69, 35.82], [0.51, 8.91, 35.82], [5.37, 9.58, 35.82], [7.79, 6.63, 35.47], [2.94, 1.42, 35.47], [6.25, 8.0, 34.68], [1.4, 0.05, 34.68], [4.48, 2.79, 34.68], [9.33, 5.27, 34.68], [1.92, 7.68, 34.61], [3.96, 5.59, 34.61], [6.77, 0.38, 34.61], [8.81, 2.45, 34.61], [1.79, 2.86, 34.23], [8.94, 8.08, 34.23], [4.09, 10.41, 34.23], [6.64, 5.19, 34.23], [5.36, 1.42, 33.25], [0.52, 1.42, 33.25], [0.51, 6.64, 33.25], [5.36, 6.63, 33.25], [8.13, 4.02, 33.25], [2.6, 9.25, 33.25], [7.45, 9.25, 33.25], [3.28, 4.02, 33.25], [8.94, 10.41, 32.28], [1.79, 5.19, 32.28], [6.63, 2.86, 32.28], [4.09, 8.08, 32.28], [8.81, 5.59, 31.89], [6.77, 7.68, 31.89], [3.96, 2.46, 31.89], [1.92, 0.38, 31.89], [4.48, 5.27, 31.83], [9.33, 2.79, 31.83], [6.25, 0.05, 31.83], [1.4, 8.0, 31.83], [2.95, 6.64, 31.07], [7.79, 1.42, 31.11], [0.51, 9.53, 30.71], [5.33, 8.89, 30.7], [5.37, 3.72, 30.71], [0.56, 4.4, 30.72], [2.97, 1.41, 30.31], [7.78, 6.61, 30.37], [1.45, 2.82, 29.43], [6.27, 5.26, 29.58], [9.32, 7.98, 29.56], [4.46, 0.04, 29.32], [6.82, 2.47, 29.5], [8.79, 0.33, 29.52], [1.93, 5.64, 29.57], [3.93, 7.69, 29.56], [6.56, 8.02, 29.15], [4.12, 2.84, 29.04], [9.04, 5.21, 29.16], [1.76, 0.02, 28.97], [0.38, 6.65, 27.92], [5.49, 6.62, 27.92], [5.52, 1.46, 28.14], [0.38, 1.44, 28.28], [3.2, 9.04, 28.13], [7.66, 4.0, 28.28], [2.69, 4.24, 28.23], [7.97, 9.2, 28.27], [4.18, 5.1, 27.06], [6.85, 0.15, 27.19], [1.68, 8.18, 26.96], [8.82, 2.56, 27.16], [8.66, 7.97, 26.83], [7.04, 5.39, 26.96], [0.21, 0.42, 25.37], [4.33, 7.96, 26.78], [1.5, 5.23, 26.86], [5.9, 2.49, 26.25], [7.68, 1.42, 25.78], [2.86, 6.58, 25.82], [5.72, 4.43, 25.71], [0.26, 8.71, 25.45], [0.7, 6.76, 24.92], [5.42, 6.28, 25.02]], "relaxed_positions_A": [[0.73, 2.26, 6.61], [2.23, 2.62, 7.02], [2.81, 4.1, 7.13], [3.18, 1.46, 7.77], [4.88, 1.68, 8.01], [2.43, 5.22, 8.29], [0.75, 0.19, 8.57], [0.22, 2.77, 9.24], [4.85, 4.31, 9.69], [3.17, 4.71, 9.75], [0.75, 4.51, 11.23], [2.42, 4.88, 11.29], [2.68, 1.17, 11.82], [3.17, 3.77, 12.39], [4.85, 4.01, 12.7], [2.42, 2.33, 12.94], [0.75, 2.56, 13.26], [0.25, 5.16, 13.82], [4.85, 1.45, 14.35], [3.17, 1.84, 14.42], [0.75, 1.61, 15.89], [2.42, 1.99, 15.96], [2.68, 3.5, 16.49], [3.17, 0.89, 17.05], [4.85, 1.12, 17.37], [2.42, 4.66, 17.61], [0.75, 4.89, 17.92], [0.25, 2.27, 18.48], [4.84, 3.78, 19.02], [3.16, 4.14, 19.09], [0.75, 3.89, 20.61], [2.42, 4.31, 20.64], [2.62, 0.68, 21.14], [3.16, 3.23, 21.79], [4.84, 3.45, 22.06], [2.41, 1.75, 22.39], [0.73, 1.96, 22.74], [0.37, 4.58, 23.26], [4.64, 0.77, 23.26], [3.16, 1.15, 23.77], [0.73, 7.48, 6.61], [2.23, 7.84, 7.02], [2.81, 9.32, 7.13], [3.18, 6.68, 7.77], [4.88, 6.9, 8.01], [2.43, 0.01, 8.29], [0.75, 5.41, 8.57], [0.22, 7.99, 9.24], [4.85, 9.53, 9.69], [3.17, 9.93, 9.75], [0.75, 9.72, 11.23], [2.42, 10.1, 11.29], [2.68, 6.39, 11.82], [3.17, 8.99, 12.39], [4.85, 9.22, 12.7], [2.42, 7.55, 12.94], [0.75, 7.78, 13.26], [0.25, 10.38, 13.82], [4.85, 6.67, 14.35], [3.17, 7.06, 14.42], [0.75, 6.82, 15.89], [2.42, 7.21, 15.96], [2.68, 8.72, 16.49], [3.17, 6.1, 17.05], [4.85, 6.34, 17.37], [2.42, 9.88, 17.61], [0.75, 10.11, 17.92], [0.25, 7.49, 18.48], [4.84, 9.01, 19.0], [3.17, 9.4, 19.08], [0.73, 9.23, 20.54], [2.41, 9.59, 20.62], [2.73, 5.84, 21.09], [3.16, 8.47, 21.7], [4.86, 8.61, 21.95], [2.41, 6.97, 22.23], [0.72, 7.15, 22.38], [0.28, 9.65, 23.24], [4.82, 6.19, 23.53], [3.18, 6.5, 23.66], [5.58, 2.26, 6.61], [7.08, 2.62, 7.02], [7.66, 4.1, 7.13], [8.03, 1.46, 7.77], [0.03, 1.68, 8.01], [7.28, 5.22, 8.29], [5.59, 0.19, 8.57], [5.07, 2.77, 9.24], [9.69, 4.31, 9.69], [8.02, 4.71, 9.75], [5.6, 4.51, 11.23], [7.27, 4.88, 11.29], [7.53, 1.17, 11.82], [8.02, 3.77, 12.39], [9.7, 4.01, 12.7], [7.27, 2.33, 12.94], [5.6, 2.56, 13.26], [5.1, 5.16, 13.82], [9.7, 1.45, 14.35], [8.02, 1.84, 14.42], [5.6, 1.61, 15.89], [7.27, 1.99, 15.96], [7.53, 3.5, 16.49], [8.02, 0.89, 17.05], [9.7, 1.12, 17.37], [7.27, 4.66, 17.61], [5.6, 4.89, 17.92], [5.1, 2.27, 18.48], [0.0, 3.77, 19.04], [8.02, 4.12, 19.08], [5.59, 3.92, 20.59], [7.28, 4.33, 20.62], [7.53, 0.66, 21.14], [8.02, 3.26, 21.79], [0.02, 3.45, 22.14], [7.31, 1.77, 22.3], [5.62, 1.98, 22.62], [5.17, 4.54, 23.25], [9.67, 0.79, 23.75], [8.02, 1.21, 23.74], [5.58, 7.48, 6.61], [7.08, 7.84, 7.02], [7.66, 9.32, 7.13], [8.03, 6.68, 7.77], [0.03, 6.9, 8.01], [7.28, 0.01, 8.29], [5.59, 5.41, 8.57], [5.07, 7.99, 9.24], [9.69, 9.53, 9.69], [8.02, 9.93, 9.75], [5.6, 9.72, 11.23], [7.27, 10.1, 11.29], [7.53, 6.39, 11.82], [8.02, 8.99, 12.39], [9.7, 9.22, 12.7], [7.27, 7.55, 12.94], [5.6, 7.78, 13.26], [5.1, 10.38, 13.82], [9.7, 6.67, 14.35], [8.02, 7.06, 14.42], [5.6, 6.82, 15.89], [7.27, 7.21, 15.96], [7.53, 8.72, 16.49], [8.02, 6.1, 17.05], [9.7, 6.34, 17.37], [7.27, 9.88, 17.61], [5.6, 10.11, 17.92], [5.1, 7.49, 18.48], [9.69, 9.01, 19.0], [8.02, 9.4, 19.07], [5.58, 9.23, 20.53], [7.27, 9.57, 20.61], [7.51, 5.88, 20.98], [8.0, 8.45, 21.69], [9.68, 8.59, 21.94], [7.31, 6.94, 22.23], [5.59, 7.15, 22.37], [5.23, 9.73, 23.14], [9.63, 6.14, 23.59], [8.01, 6.39, 23.62], [4.1, 0.18, 47.09], [1.79, 2.63, 47.09], [0.52, 3.51, 45.88], [5.37, 9.74, 45.88], [7.79, 6.62, 45.37], [2.95, 1.41, 45.85], [6.08, 7.84, 45.2], [1.49, 0.09, 44.82], [4.4, 2.73, 44.82], [9.49, 5.4, 45.19], [6.85, 0.27, 44.79], [8.74, 2.54, 44.79], [1.7, 2.92, 44.23], [8.93, 7.99, 44.33], [4.18, 10.34, 44.23], [6.65, 5.26, 44.32], [5.44, 1.43, 43.52], [0.45, 1.38, 43.53], [0.41, 6.56, 43.37], [5.47, 6.69, 43.37], [8.04, 3.92, 43.44], [2.57, 9.43, 43.4], [7.55, 9.33, 43.44], [3.31, 3.82, 43.4], [8.98, 10.41, 42.42], [1.81, 5.23, 42.52], [6.61, 2.84, 42.42], [4.07, 8.02, 42.52], [8.76, 5.52, 42.1], [6.82, 7.73, 42.1], [4.01, 2.42, 41.99], [1.88, 0.4, 41.99], [4.47, 5.24, 42.17], [9.3, 2.76, 41.99], [6.28, 0.06, 41.99], [1.41, 8.02, 42.17], [2.94, 6.63, 41.25], [7.79, 1.41, 41.2], [0.52, 9.58, 40.87], [5.37, 8.94, 40.89], [5.36, 3.67, 40.87], [0.51, 4.31, 40.89], [2.94, 1.41, 40.5], [7.79, 6.63, 40.52], [1.4, 2.78, 39.75], [6.25, 5.25, 39.75], [9.33, 8.0, 39.75], [4.48, 0.04, 39.75], [6.77, 2.45, 39.68], [8.81, 0.36, 39.68], [1.92, 5.59, 39.68], [3.96, 7.66, 39.68], [6.64, 8.07, 39.3], [4.09, 2.85, 39.3], [8.94, 5.18, 39.3], [1.79, 10.4, 39.3], [0.52, 6.63, 38.32], [5.37, 6.63, 38.32], [5.37, 1.41, 38.32], [0.52, 1.41, 38.32], [3.28, 9.23, 38.32], [7.45, 4.02, 38.32], [2.6, 4.02, 38.32], [8.13, 9.23, 38.32], [4.1, 5.18, 37.34], [6.64, 10.4, 37.34], [1.79, 8.07, 37.35], [8.94, 2.85, 37.34], [3.96, 0.36, 36.96], [1.93, 2.45, 36.96], [8.81, 7.66, 36.96], [6.77, 5.59, 36.96], [9.33, 0.04, 36.89], [4.48, 8.0, 36.89], [1.4, 5.25, 36.9], [6.25, 2.78, 36.89], [7.79, 1.41, 36.1], [2.94, 6.62, 36.1], [5.37, 4.36, 35.75], [0.51, 3.68, 35.76], [0.51, 8.9, 35.76], [5.37, 9.57, 35.76], [7.79, 6.62, 35.41], [2.94, 1.41, 35.41], [6.25, 7.99, 34.62], [1.4, 0.04, 34.62], [4.48, 2.78, 34.62], [9.33, 5.26, 34.62], [1.92, 7.67, 34.55], [3.96, 5.58, 34.55], [6.77, 0.37, 34.55], [8.81, 2.44, 34.56], [1.79, 2.85, 34.17], [8.94, 8.07, 34.17], [4.09, 10.4, 34.17], [6.64, 5.18, 34.17], [5.37, 1.41, 33.19], [0.52, 1.41, 33.19], [0.52, 6.63, 33.19], [5.37, 6.62, 33.19], [8.13, 4.01, 33.19], [2.6, 9.24, 33.19], [7.45, 9.24, 33.19], [3.28, 4.01, 33.19], [8.94, 10.4, 32.22], [1.79, 5.18, 32.22], [6.64, 2.85, 32.22], [4.09, 8.07, 32.22], [8.81, 5.58, 31.83], [6.77, 7.67, 31.83], [3.96, 2.45, 31.83], [1.92, 0.37, 31.83], [4.48, 5.26, 31.77], [9.33, 2.78, 31.77], [6.25, 0.04, 31.77], [1.4, 7.99, 31.77], [2.95, 6.63, 31.0], [7.79, 1.41, 31.03], [0.51, 9.51, 30.63], [5.32, 8.89, 30.62], [5.37, 3.72, 30.63], [0.56, 4.38, 30.64], [2.96, 1.4, 30.24], [7.78, 6.6, 30.29], [1.44, 2.78, 29.38], [6.26, 5.26, 29.52], [9.31, 7.97, 29.48], [4.46, 0.05, 29.3], [6.81, 2.46, 29.46], [8.8, 0.33, 29.46], [1.95, 5.59, 29.53], [3.92, 7.7, 29.51], [6.56, 8.03, 29.1], [4.11, 2.83, 29.0], [9.03, 5.2, 29.09], [1.76, 0.01, 28.91], [0.29, 6.61, 27.75], [5.51, 6.65, 27.81], [5.51, 1.47, 28.1], [0.4, 1.42, 28.17], [3.18, 9.03, 28.07], [7.62, 3.99, 28.19], [2.72, 4.23, 28.16], [7.96, 9.21, 28.2], [4.22, 5.1, 27.01], [6.83, 0.16, 27.15], [1.65, 8.17, 26.92], [8.82, 2.57, 27.13], [8.62, 7.99, 26.75], [7.1, 5.45, 26.91], [0.19, 0.44, 25.4], [4.32, 7.99, 26.74], [1.51, 5.2, 26.82], [6.0, 2.6, 26.32], [7.68, 1.44, 25.75], [2.86, 6.58, 25.77], [5.79, 4.5, 25.61], [0.26, 8.71, 25.36], [0.66, 6.72, 24.95], [5.39, 6.37, 25.01]], "largest_force_eV_per_A": 0.019}, "notes_on_the_results": {"warnings": ["In₂O₃'s bare levels, and so the dipole, are those of its partly filled plane, and may be far from a real surface's. So may the line-up, where the crystals hardly bond.", "The joined cell has rearranged, moving an atom of O in In₂O₃ by 1.8 Å, and another search could end elsewhere.", "The crystals have begun to react or mix, and the values include that. These atoms have lost at least half of their shortest bonds to their own crystal, and are bonded to the other: 1 O of In₂O₃ (from In to Si)."]}, "run_times": ["structure search with the learned potential PET-MAD and D3 (320 atoms): 1,913 s on 16 vCPUs (AMD EPYC).", "r²SCAN+rVV10 potentials and edges of a bulk crystal in our DFT code, 2 runs (10 to 40 atoms): 12 to 42 s each on 16 vCPUs (AMD EPYC, Intel Xeon).", "HSE06 band edges of a bulk crystal in our DFT code (10 atoms): 7 s on 16 vCPUs (AMD EPYC).", "HSE06 band edges of a bulk crystal in our DFT code (40 atoms): 15 s on 60 vCPUs (AMD EPYC).", "r²SCAN+rVV10 relaxation of a slab in our DFT code, 5 runs (160 to 320 atoms): 69 to 1,479 s each on 16 vCPUs (AMD EPYC, Intel Xeon).", "r²SCAN+rVV10 single point of a slab in our DFT code, 5 runs (160 to 320 atoms): 53 to 262 s each on 16 vCPUs (AMD EPYC, Intel Xeon)."]}